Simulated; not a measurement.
{"series": "Pd clusters on Si(100)-(2×1), with one H on each dimer atom", "what_changes": "the number of atoms", "about": "These values are gathered from the members' own records, and the series may have further members that aren't given here. A pair of members is compared in the methods that have both. The methods disagree on it if two put it in opposite orders, each by more than any stated margin, and it's otherwise too close to tell if one is within that margin. Signs are counted likewise. A percentage is null where the mean size is within the margin. Agreement between methods doesn't show that they're right.", "quantities": [{"quantity": "energy per atom over the bulk metal, in eV", "methods_and_checks": ["Slab DFT in our DFT code, on the lowest flat and heaped clusters that a search with learned potentials and DFT found. Each semilocal method relaxed those, and any hybrid's or VASP's values are single points. A positive binding is a gain. One that breaks or much stretches a bond of the slab counts as reacted, and is used only where no other was found, or where most clusters react. A cluster is heaped if an atom sits on top of others, or stands over 1.2 Å above one and clearly further from the slab, so an upright one counts. Any other is called flat, and can be tilted, puckered or even three-dimensional. Either may be a saddle. This method missed our own marks against measurements. In r²SCAN+rVV10, dimers' binding on metals had a median error of 47% (0.09 eV; always guessing the measured median gives 34%), too strong in 6 of 14, with the right sign in 10 of 11 changes over 0.1 eV. Lone atoms' binding, nearly all on metals, had a median error of 26% (0.53 eV; always guessing the measured median gives 15%), too strong in 21 of 26, with the right sign in 48 of 62 changes over 0.1 eV. Whether the flat cluster of six is the lower gave the observed wetting in 50 of 59 pairs, and wrongly said 'wets' in 9 and 'does not wet' in 0, while guessing that metals alone are wetted gets 50. No nitride, silica or passivated face was among these. The search can miss a form's lowest cluster, and the slab, its mesh or a sheet's cell can be too small. A search of twice the effort from another seed, on 25 random pairs whose surface mostly stays intact, ended over 0.1 eV lower for 8 of 129 structures and as much higher for 1 (by at most 1.2 eV, or 11% of that one's binding against free atoms). It found 6 forms that the first hadn't, and missed 3. With a denser mesh (and a metal one layer thicker) or a wider sheet, the binding per atom of 12 clusters of four against free atoms moved by at most 0.09 eV (2%). Heaped less flat moved by at most 0.11 eV (10% of its mean size), but for one case whose new search missed the lowest heap, by 2.0 eV."], "members": [{"member": "2 atoms", "note": "The surface reacts, and a lower structure may well have been missed.", "r²SCAN+rVV10": 0.43, "PBEsol": 0.2, "rev-vdW-DF2": 0.44}, {"member": "3 atoms", "note": "The surface reacts, and a lower structure may well have been missed.", "r²SCAN+rVV10": 0.35, "PBEsol": 0.1, "rev-vdW-DF2": 0.36}], "agreement": {"margin": 0.04, "all methods": {"on_each_member's_sign": {"agree": 2, "disagree": 0}, "on_each_pair's_order": {"agree": 1, "disagree": 0}}, "PBEsol against r²SCAN+rVV10": {"on_each_member's_sign": {"agree": 2, "disagree": 0}, "on_each_pair's_order": {"agree": 1, "disagree": 0}, "mean_difference": -0.24, "mean_absolute_difference_as_percent_of_the_mean_size": 61.5, "mean_absolute_difference_in_changes_between_members_as_percent_of_their_mean_size": 25.0}, "rev-vdW-DF2 against r²SCAN+rVV10": {"on_each_member's_sign": {"agree": 2, "disagree": 0}, "on_each_pair's_order": {"agree": 1, "disagree": 0}, "mean_difference": 0.01, "mean_absolute_difference_as_percent_of_the_mean_size": 2.6, "mean_absolute_difference_in_changes_between_members_as_percent_of_their_mean_size": 0.0}}}]}